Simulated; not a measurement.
{"material": "R-3m Ba₃P₂O₈(0001) on P4₂/mnm SnO₂(101)", "family": "junctions of semiconductors and insulators", "design": {"substrate": "SnO2", "film": "Ba3P2O8", "fit": 1}, "method": "One abrupt interface between two stoichiometric slabs in vacuum, at 0 K, with the film strained to the substrate. Indices are on the axes of each space group's standard setting. Each crystal was relaxed beforehand in r²SCAN+rVV10 in VASP. The learned potential PET-MAD ranked its faces and endings, and with D3 chose the arrangement, and but for magnetic metals and some other magnets set the film's thinning and inner displacements and each slab's far face, which DFT holds as they are. r²SCAN+rVV10 in our DFT code (PAW, 480 eV, dipole correction) relaxed up to 6 Å on each side of the interface, and the same atoms of each slab alone, for up to three pairs of endings. The values are those of the pair with the highest work of separation less the cost of its two cuts, which is the potential's less what the bare slabs gain in DFT. Band edges are those of the unstrained bulk crystals in HSE06, plus any spin–orbit shift from r²SCAN in VASP, lined up by the atoms' potentials in each slab's middle, and followed to the interface along any field there.", "check_against_measurements": {"summary": "The valence offsets were compared with published measurements on 103 pairs, whatever face was measured, and the conduction offsets on 40, many of them derived from measured gaps. They were 0.91 and 0.93 eV off (root mean square). Half of the valence offsets were within 0.38 eV, but 19 missed by over 1 eV, and the worst by 3.9 eV. Sorted afterwards, those with a face that is said to be made neutral by a partly filled plane, or with a warning of a field, did no better than predicting no change, and those with a gap of over 6 eV were about 1.2 eV off. The work and the dipole are unchecked. About a fifth of the library was added after this comparison: most of its magnets, ordered alloys and semimetals, every crystal of over 24 atoms, and those with Pr, Nd or a noble gas.", "properties": {"valence offset": {"bar": "missed, with a mean error in a change of 0.92 eV, against a bar of 0.35 and 1.76 for predicting no change", "least_change_taken_as_resolved": "0.95 eV"}, "conduction offset": {"bar": "missed, with a mean error in a change of 0.70 eV, against a bar of 0.35 and 1.42 for predicting no change", "least_change_taken_as_resolved": "0.95 eV"}}}, "known_limit": "Our DFT code often warns that a k-mesh, which is shifted off Γ, lacks the crystal's symmetry. For 107 bulk crystals with that warning, the HSE06 gaps were within 0.1 eV of VASP's. Its effect on the slabs is untested.", "warnings": ["Nothing tests how far the two crystals would react in time, or whether this interface could be grown. Other faces, endings or oxygen contents can give very different values."], "caution": "Some of these results are doubtful; see the notes after them.", "substrate": {"formula": "SnO2", "space_group": "P4_2/mnm", "lattice_lengths_A": [4.752, 4.752, 3.205], "face": "(101)", "cells_in_the_ending": 1, "outer_planes_before_relaxing": "O₂, Sn₂ at 0.8 Å, O₂ at 1.6 Å, O₂ at 2.7 Å", "on_the_relaxed_bare_face": "each element's outermost atom lies at a depth of 0.0 Å for O and 0.9 Å for Sn", "hse06_gap_eV": 2.85, "r2scan_rvv10_gap_without_spin_orbit_coupling_eV": 1.75, "spin_orbit_coupling_included": true, "bare_ionisation_energy_eV": 8.7, "bare_electron_affinity_eV": 5.85}, "film": {"formula": "Ba3P2O8", "space_group": "R-3m", "lattice_lengths_A": [5.575, 5.575, 20.902], "face": "(0001)", "cells_in_the_ending": 1, "outer_planes_before_relaxing": "Ba, O₃ at 0.5 Å, P at 1.1 Å, BaO₂ at 2.6 Å", "on_the_relaxed_bare_face": "each element's outermost atom lies at a depth of 0.0 Å for Ba, 0.3 Å for O and 0.9 Å for P", "note": "The lattice lengths are the unstrained crystal's, and the bare levels the strained film's.", "hse06_gap_eV": 7.06, "r2scan_rvv10_gap_without_spin_orbit_coupling_eV": 5.98, "spin_orbit_coupling_included": true, "bare_ionisation_energy_eV": 5.34, "bare_electron_affinity_eV": -1.72}, "fit": "2 cells of Ba₃P₂O₈(0001) on 2 of SnO₂(101), with [1-210] along [10-1], in 54.5 Å² and 162 atoms; the film is strained by +2.8% and −1.6% in the plane and −0.1% along its normal", "values": {"valence_offset_eV": 2.13, "conduction_offset_eV": 6.34, "work_of_separation_J_per_m2": 0.48, "shortest_distance_across_A": 2.91, "interface_dipole_eV": -1.24, "alignment": "staggered (type II), with the lower conduction edge in SnO₂ and the higher valence edge in Ba₃P₂O₈"}, "standard_errors": {"valence_offset_eV": 0.2, "conduction_offset_eV": 0.2, "interface_dipole_eV": 0.2}, "definitions": {"valence_offset_eV": "The film's valence edge less the substrate's.", "conduction_offset_eV": "The film's conduction edge less the substrate's.", "work_of_separation_J_per_m2": "The energy to part the interface into two relaxed slabs, with the film still strained.", "shortest_distance_across_A": "The shortest distance between an atom of the substrate and one of the film.", "interface_dipole_eV": "How far joining raises the film's levels against the substrate's, from where a common vacuum level puts them.", "standard_errors": "Rough allowances for tied endings, a field in a slab, charge in r²SCAN's bands or a semimetal's gap on the k-mesh. They aren't statistical, and leave out the method's own error."}, "search": ["the learned potential PET-MAD, with D3's dispersion, relaxed 32 placings, and has a work of separation of 0.69 J/m² for this one", "SnO₂ ends, before relaxing and in one cell of its face, in O₂, Sn₂ at 0.8 Å, O₂ at 1.6 Å, O₂ at 2.7 Å", "Ba₃P₂O₈ ends, before relaxing and in one cell of its face, in Ba, O₃ at 0.5 Å, P at 1.1 Å, BaO₂ at 2.6 Å"], "other_endings": [], "bonding": "shortest distance across 2.91 Å (Ba–O, the film's atom first); contacts within 1.17 times their covalent radii and 0.7 Å of both atoms' shortest: Ba–O 7.3 per nm² at 2.91–2.92 Å", "structure": {"cell_A": [[0.0, 5.732, 0.0], [-9.504, 0.0, 0.0], [0.0, 0.0, 53.76]], "symbols": "O O Sn Sn O O O O Sn Sn O O O O Sn Sn O O O O Sn Sn O O O O Sn Sn O O O O Sn Sn O O O O Sn Sn O O O O Sn Sn O O O O Sn Sn O O O O Sn Sn O O O O Sn Sn O O O O Sn Sn O O O O Sn Sn O O O O Sn Sn O O Ba O O O P O Ba O P O O O Ba Ba O O O P O Ba O P O O O Ba Ba O O O P O Ba O P O O O Ba Ba O O O P O Ba O P O O O Ba Ba O O O P O Ba O P O O O Ba Ba O O O P O Ba O P O O O Ba", "substrate_atoms": 84, "positions_from_the_learned_potential_A": [[-3.26, 3.85, 7.35], [-3.88, 0.99, 7.35], [-4.57, 5.09, 8.22], [-2.56, 2.23, 8.22], [-1.47, 0.51, 8.92], [-0.91, 3.38, 8.92], [-3.3, 2.03, 10.1], [-3.83, 4.89, 10.1], [-4.78, 3.22, 10.83], [-2.34, 0.36, 10.83], [-1.45, 4.43, 11.65], [-0.93, 1.57, 11.65], [-3.3, 0.23, 12.67], [-3.83, 3.1, 12.67], [-4.75, 1.44, 13.49], [-2.38, 4.3, 13.49], [-1.45, 2.64, 14.3], [-0.92, 5.51, 14.3], [-3.3, 4.17, 15.33], [-3.83, 1.31, 15.33], [-4.75, 5.38, 16.14], [-2.38, 2.51, 16.14], [-1.45, 0.85, 16.96], [-0.92, 3.71, 16.96], [-3.3, 2.38, 17.99], [-3.83, 5.25, 17.99], [-4.75, 3.58, 18.8], [-2.38, 0.72, 18.8], [-1.45, 4.79, 19.61], [-0.92, 1.92, 19.61], [-3.29, 0.59, 20.66], [-3.84, 3.46, 20.66], [-4.73, 1.8, 21.43], [-2.4, 4.66, 21.43], [-1.43, 3.0, 22.18], [-0.94, 0.14, 22.23], [-3.29, 4.49, 23.35], [-3.84, 1.62, 23.35], [-4.9, 5.63, 24.01], [-2.22, 2.77, 24.01], [-1.45, 1.22, 24.99], [-0.96, 4.02, 24.97], [-8.01, 3.85, 7.35], [-8.63, 0.99, 7.35], [-9.32, 5.09, 8.22], [-7.31, 2.23, 8.22], [-6.22, 0.51, 8.92], [-5.66, 3.38, 8.92], [-8.05, 2.03, 10.1], [-8.58, 4.89, 10.1], [-0.03, 3.22, 10.83], [-7.1, 0.36, 10.83], [-6.2, 4.43, 11.65], [-5.68, 1.57, 11.65], [-8.05, 0.23, 12.67], [-8.58, 3.1, 12.67], [0.0, 1.44, 13.49], [-7.13, 4.3, 13.49], [-6.2, 2.64, 14.3], [-5.68, 5.51, 14.3], [-8.05, 4.17, 15.33], [-8.58, 1.31, 15.33], [0.0, 5.38, 16.14], [-7.13, 2.51, 16.14], [-6.2, 0.85, 16.96], [-5.68, 3.71, 16.96], [-8.05, 2.38, 17.99], [-8.58, 5.25, 17.99], [0.0, 3.58, 18.8], [-7.13, 0.72, 18.8], [-6.2, 4.79, 19.61], [-5.68, 1.92, 19.61], [-8.05, 0.58, 20.66], [-8.58, 3.44, 20.66], [-9.47, 1.78, 21.46], [-7.16, 4.64, 21.46], [-6.19, 3.0, 22.23], [-5.69, 0.13, 22.18], [-8.05, 4.49, 23.41], [-8.58, 1.62, 23.41], [-0.19, 5.64, 24.1], [-6.94, 2.77, 24.1], [-6.16, 1.16, 24.97], [-5.67, 4.08, 24.98], [-9.07, 5.49, 46.41], [-2.02, 1.02, 45.96], [-2.02, 4.23, 45.97], [-4.19, 5.49, 46.04], [-2.77, 5.49, 45.45], [-2.82, 5.48, 43.91], [-1.15, 2.63, 43.96], [-9.04, 5.49, 43.91], [-9.07, 5.49, 42.36], [-0.31, 4.22, 41.86], [-0.31, 1.03, 41.87], [-2.88, 2.62, 41.82], [-2.75, 5.49, 41.31], [-1.17, 2.62, 39.58], [-3.62, 3.89, 39.03], [-3.62, 1.35, 39.03], [-1.05, 5.5, 39.07], [-9.11, 5.49, 38.52], [-4.38, 2.62, 36.98], [-2.76, 5.49, 36.97], [-1.12, 2.62, 36.95], [-1.16, 2.62, 35.42], [-1.89, 1.36, 34.9], [-1.89, 3.89, 34.91], [-9.22, 2.62, 34.86], [-4.34, 2.62, 34.36], [-2.76, 5.49, 32.62], [-0.47, 3.89, 32.13], [-0.46, 1.36, 32.13], [-2.64, 2.62, 32.21], [-1.21, 2.62, 31.62], [-1.27, 2.62, 30.1], [-4.3, 2.64, 29.96], [-2.8, 5.46, 30.06], [-2.76, 5.49, 28.5], [-3.46, 4.23, 27.95], [-3.49, 1.01, 27.98], [-1.3, 5.51, 28.03], [-1.16, 2.62, 27.48], [-4.32, 2.62, 46.41], [-6.77, 3.88, 45.96], [-6.77, 1.37, 45.97], [-8.94, 2.62, 46.04], [-7.52, 2.62, 45.45], [-7.57, 2.61, 43.91], [-5.91, 5.49, 43.96], [-4.29, 2.62, 43.91], [-4.32, 2.62, 42.36], [-5.06, 1.36, 41.86], [-5.06, 3.89, 41.87], [-7.63, 5.48, 41.82], [-7.51, 2.62, 41.31], [-5.93, 5.49, 39.58], [-8.37, 1.02, 39.03], [-8.37, 4.22, 39.03], [-5.8, 2.63, 39.07], [-4.35, 2.62, 38.52], [-9.14, 5.48, 36.98], [-7.51, 2.62, 36.97], [-5.87, 5.49, 36.95], [-5.91, 5.49, 35.42], [-6.64, 4.22, 34.9], [-6.65, 1.03, 34.91], [-4.46, 5.48, 34.86], [-9.09, 5.49, 34.36], [-7.51, 2.62, 32.62], [-5.21, 1.03, 32.12], [-5.21, 4.23, 32.13], [-7.39, 5.49, 32.21], [-5.96, 5.49, 31.62], [-6.04, 5.48, 30.09], [-9.09, 5.49, 29.99], [-7.56, 2.63, 30.08], [-7.52, 2.63, 28.53], [-8.24, 1.37, 28.0], [-8.24, 3.88, 27.98], [-6.07, 2.62, 28.04], [-5.98, 5.5, 27.48]], "relaxed_positions_A": [[-3.26, 3.85, 7.35], [-3.88, 0.99, 7.35], [-4.57, 5.09, 8.22], [-2.56, 2.23, 8.22], [-1.47, 0.51, 8.92], [-0.91, 3.38, 8.92], [-3.3, 2.03, 10.1], [-3.83, 4.89, 10.1], [-4.78, 3.22, 10.83], [-2.34, 0.36, 10.83], [-1.45, 4.43, 11.65], [-0.93, 1.57, 11.65], [-3.3, 0.23, 12.67], [-3.83, 3.1, 12.67], [-4.75, 1.44, 13.49], [-2.38, 4.3, 13.49], [-1.45, 2.64, 14.3], [-0.92, 5.51, 14.3], [-3.3, 4.17, 15.33], [-3.83, 1.31, 15.33], [-4.75, 5.38, 16.14], [-2.38, 2.51, 16.14], [-1.45, 0.85, 16.96], [-0.92, 3.71, 16.96], [-3.3, 2.38, 17.99], [-3.83, 5.25, 17.99], [-4.75, 3.58, 18.8], [-2.38, 0.72, 18.8], [-1.45, 4.79, 19.61], [-0.92, 1.92, 19.61], [-3.3, 0.6, 20.64], [-3.83, 3.46, 20.65], [-4.73, 1.8, 21.44], [-2.4, 4.67, 21.44], [-1.44, 3.0, 22.18], [-0.93, 0.13, 22.24], [-3.29, 4.5, 23.33], [-3.83, 1.64, 23.34], [-4.89, 5.65, 24.02], [-2.24, 2.79, 24.02], [-1.47, 1.22, 24.96], [-0.95, 4.02, 24.94], [-8.01, 3.85, 7.35], [-8.63, 0.99, 7.35], [-9.32, 5.09, 8.22], [-7.31, 2.23, 8.22], [-6.22, 0.51, 8.92], [-5.66, 3.38, 8.92], [-8.05, 2.03, 10.1], [-8.58, 4.89, 10.1], [-0.03, 3.22, 10.83], [-7.1, 0.36, 10.83], [-6.2, 4.43, 11.65], [-5.68, 1.57, 11.65], [-8.05, 0.23, 12.67], [-8.58, 3.1, 12.67], [0.0, 1.44, 13.49], [-7.13, 4.3, 13.49], [-6.2, 2.64, 14.3], [-5.68, 5.51, 14.3], [-8.05, 4.17, 15.33], [-8.58, 1.31, 15.33], [0.0, 5.38, 16.14], [-7.13, 2.51, 16.14], [-6.2, 0.85, 16.96], [-5.68, 3.71, 16.96], [-8.05, 2.38, 17.99], [-8.58, 5.25, 17.99], [0.0, 3.58, 18.8], [-7.13, 0.72, 18.8], [-6.2, 4.79, 19.61], [-5.68, 1.92, 19.61], [-8.05, 0.58, 20.65], [-8.58, 3.45, 20.65], [-9.47, 1.78, 21.47], [-7.16, 4.65, 21.47], [-6.2, 3.0, 22.24], [-5.68, 0.13, 22.18], [-8.05, 4.5, 23.4], [-8.58, 1.64, 23.4], [-0.18, 5.66, 24.12], [-6.95, 2.79, 24.12], [-6.18, 1.16, 24.95], [-5.66, 4.09, 24.97], [-9.07, 5.49, 46.44], [-2.02, 1.02, 45.99], [-2.01, 4.24, 46.0], [-4.19, 5.49, 46.07], [-2.76, 5.49, 45.48], [-2.82, 5.48, 43.94], [-1.15, 2.63, 43.99], [-9.03, 5.49, 43.93], [-9.07, 5.49, 42.39], [-0.3, 4.23, 41.89], [-0.31, 1.03, 41.89], [-2.88, 2.62, 41.84], [-2.75, 5.49, 41.34], [-1.17, 2.63, 39.61], [-3.62, 3.89, 39.06], [-3.61, 1.36, 39.06], [-1.04, 5.5, 39.1], [-9.1, 5.49, 38.54], [-4.38, 2.62, 37.01], [-2.75, 5.49, 36.99], [-1.12, 2.63, 36.98], [-1.15, 2.63, 35.44], [-1.89, 1.36, 34.93], [-1.89, 3.9, 34.94], [-9.21, 2.62, 34.89], [-4.33, 2.63, 34.38], [-2.76, 5.49, 32.65], [-0.46, 3.89, 32.1], [-0.46, 1.36, 32.1], [-2.64, 2.62, 32.18], [-1.2, 2.62, 31.61], [-1.27, 2.63, 30.07], [-4.32, 2.64, 29.98], [-2.79, 5.48, 30.02], [-2.76, 5.49, 28.47], [-3.47, 4.23, 27.92], [-3.49, 1.01, 27.94], [-1.3, 5.51, 27.98], [-1.17, 2.63, 27.5], [-4.32, 2.63, 46.44], [-6.77, 3.89, 45.99], [-6.77, 1.37, 46.0], [-8.94, 2.63, 46.07], [-7.51, 2.63, 45.48], [-7.57, 2.62, 43.94], [-5.9, 5.5, 43.99], [-4.28, 2.63, 43.93], [-4.32, 2.63, 42.39], [-5.05, 1.36, 41.89], [-5.06, 3.9, 41.89], [-7.63, 5.48, 41.84], [-7.5, 2.63, 41.34], [-5.92, 5.49, 39.61], [-8.37, 1.03, 39.06], [-8.36, 4.22, 39.06], [-5.8, 2.64, 39.1], [-4.35, 2.62, 38.54], [-9.13, 5.49, 37.01], [-7.5, 2.63, 36.99], [-5.87, 5.49, 36.98], [-5.9, 5.49, 35.44], [-6.64, 4.23, 34.93], [-6.64, 1.03, 34.94], [-4.46, 5.48, 34.89], [-9.09, 5.49, 34.38], [-7.51, 2.63, 32.65], [-5.21, 1.03, 32.09], [-5.21, 4.22, 32.1], [-7.39, 5.49, 32.18], [-5.96, 5.49, 31.6], [-6.03, 5.49, 30.07], [-9.08, 5.49, 30.0], [-7.55, 2.64, 30.02], [-7.52, 2.63, 28.48], [-8.25, 1.37, 27.94], [-8.23, 3.89, 27.92], [-6.07, 2.62, 27.98], [-5.98, 5.5, 27.5]], "largest_force_eV_per_A": 0.02}, "notes_on_the_results": {"warnings": ["The slab of SnO₂ carries a field, by which its levels are put 0.12 eV lower at the interface than in its middle. The values are less sure for that.", "In r²SCAN's narrower gaps the two crystals' bands overlap, so charge that passes between them may make the offsets too small."]}, "run_times": ["structure search with the learned potential PET-MAD and D3 (162 atoms): 345 s on 16 vCPUs (AMD EPYC).", "r²SCAN+rVV10 potentials and edges of a bulk crystal in our DFT code, 2 runs (6 to 13 atoms): 5 to 6 s each on 16 vCPUs (AMD EPYC, Intel Xeon).", "HSE06 band edges of a bulk crystal in our DFT code, 2 runs (6 to 13 atoms): 5 to 21 s each on 16 vCPUs (AMD EPYC, Intel Xeon).", "r²SCAN+rVV10 relaxation of a slab in our DFT code, 3 runs (78 to 162 atoms): 58 to 418 s each on 16 vCPUs (AMD EPYC).", "r²SCAN+rVV10 single point of a slab in our DFT code, 3 runs (78 to 162 atoms): 23 to 134 s each on 16 vCPUs (AMD EPYC)."]}